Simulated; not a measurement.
{"formula": "LaYZr2O7", "space_group": "Imma", "property": "band gap", "method": {"name": "HSE06, without phonons or spin–orbit coupling, but for the values that name the coupling", "program": "dft", "known_error": "In our tests on crystals other than halides to which it gave 4 to 6 eV, HSE06 missed 14 measured band gaps by 0.4 eV on average, nearly always too narrow, and 28 edges of absorption by as much, either way."}, "notes": ["Coordinates of k are in the reciprocal axes of the conventional cell."], "values": {"band_gap_eV": 4.98, "gap_type": "indirect, but nearly direct", "valence_top_at": "zone-boundary point k = (0, 0, 1)", "conduction_bottom_at": "Γ", "least_direct_gap_eV": 5.0, "least_direct_gap_at": "Γ", "band_gap_with_spin_orbit_eV": 4.96}, "structure": {"cell": {"a": 7.535, "b": 7.528, "c": 10.673}, "sites": [["La", "4a", 0, 0, 0], ["Y", "4c", 0.25, 0.25, 0.25], ["Zr", "4b", 0, 0, 0.5], ["Zr", "4d", 0.25, 0.25, 0.75], ["O", "4e", 0, 0.25, 0.1372], ["O", "4e", 0, 0.25, 0.4155], ["O", "4e", 0, 0.25, 0.8347], ["O", "16j", 0.2088, 0.037, 0.627]], "relaxed_in": "r²SCAN", "starting_structure": "a guess, made by putting other elements into another crystal's structure, and relaxing or resizing it with learned potentials"}, "ground_state": {"method": "r²SCAN", "program": "dft", "energy_above_hull_meV_per_atom": 32, "band_gap_eV": 3.96, "magnetic_order": "none"}, "notes_on_the_results": {"notes": ["The gap with spin–orbit coupling is HSE06's, less the 0.02 eV that the coupling takes from the gap in r²SCAN on this structure."]}, "run_times": {"this_property": ["HSE06 single point with band energies (22 atoms, 16 k-points, bands at 3 k-points): 17 s on 16 vCPUs (AMD EPYC).", "r²SCAN+SOC single point with band energies (22 atoms, 3×3×3 k-mesh, with a search for the band edges over many further k-points): 11 s on 16 vCPUs (AMD EPYC).", "Together these used 7.5 vCPU-minutes.", "Of these, the runs added for a study of the band edges with spin–orbit coupling (methods run: r²SCAN+SOC) used 2.9 vCPU-minutes.", "A calculation may also rest on runs that weren't added for it."]}}